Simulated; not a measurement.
{"formula": "La3Pd7B2", "space_group": "R-3m", "property": "plasma frequency and Fermi velocity", "method": {"name": "r²SCAN", "program": "The DFT code and BoltzTraP2 26.3.1", "known_error": "In our tests on 28 metals, its plasma frequencies missed the measured ones by 13% in the median and were mostly too high, most of all in the magnets Fe and FeSn, at 1.7 and 2.6 times the measured."}, "notes": ["BoltzTraP2 interpolated the bands from 826 irreducible k-points. The sums over the Fermi surface are at 300 K, without spin–orbit coupling. The plasma frequency is Drude's, unscreened. All electrons are taken to have one mean free path λ, which isn't calculated. Correlations that make electrons heavier are left out."], "values": {"plasma_frequency_eV": 3.25, "rms_fermi_velocity_1e5_m_per_s": 3.52, "resistivity_times_mean_free_path_1e-16_ohm_m2": 17.1, "lowest_plasma_frequency_eV": 3.03, "highest_plasma_frequency_eV": 3.65, "resistivity_times_mean_free_path_along_best_axis_1e-16_ohm_m2": 14.4, "resistivity_times_mean_free_path_along_worst_axis_1e-16_ohm_m2": 18.9}, "structure": {"cell": {"a": 5.578, "c": 23.182}, "sites": [["La", "3a", 0, 0, 0], ["La", "6c", 0, 0, 0.1444], ["Pd", "3b", 0, 0, 0.5], ["Pd", "18h", 0.1665, 0.8335, 0.398], ["B", "6c", 0, 0, 0.3315]], "relaxed_in": "r²SCAN", "starting_structure": "a guess, made by putting other elements into a structure that a learned potential had relaxed, and scaling its cell"}, "ground_state": {"method": "r²SCAN", "program": "dft", "energy_above_hull_meV_per_atom": 121, "magnetic_order": "none"}, "notes_on_the_results": {"notes": ["The plasma frequency is 3.03 eV in the ab plane and 3.65 along c, with a root mean square of 3.25. On their own k-mesh, these sums have 0.57 states per eV and atom at the Fermi level.", "The resistivity times λ is 18.9 × 10⁻¹⁶ Ω m² in the ab plane and 14.4 along c, with a harmonic mean of 17.1."]}, "run_times": {"this_property": ["r²SCAN single point with band energies (12 atoms, 196 k-points, bands at 48 k-points): 26 s on 4 vCPUs (Intel Xeon).", "r²SCAN single point with band energies, 6 runs (12 atoms, 196 k-points): from 11 s (bands at 132 k-points) to 56 s (bands at 320 k-points) on 16 vCPUs, summing to 2.9 min.", "BoltzTraP2, band interpolation and Boltzmann transport, 4 runs (12 atoms, 8 bands): from 3 s (48 irreducible k-points) to 5 s (826 irreducible k-points) on 4 vCPUs (AMD EPYC), summing to 15 s.", "Together these used 48 vCPU-minutes."]}}